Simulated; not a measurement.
{"formula": "Rh3Si7", "space_group": "Im-3m", "property": "Bader charges", "method": {"name": "r²SCAN, with Bader's analysis of the density", "program": "our DFT code", "known_error": "In our tests on over 100 crystals, our DFT code's and VASP's mean charges of an element differed by 0.01 e in the median, and by about 0.3 e at most, in perchlorates, where our DFT code's match a calculation with all the electrons."}, "notes": ["Sites are numbered by element in the order of the structure's list, and are given only where an element's atoms differ by 0.05 e or more.", "A Bader charge is not an oxidation state: in a salt it's usually smaller, and in an alloy it also counts how the atoms share the space.", "Our own script averages the atoms' charges, and gives any maximum of the density on a bond between two like atoms of a non-metal or metalloid to those atoms.", "Electrons between the atoms, as in an electride, count as an atom's unless the density has a maximum there."], "caution": "The crystal's structure or ground state is in some doubt; see the notes after the results.", "structure": {"cell": {"a": 8.341}, "sites": [["Rh", "12e", 0.3397, 0, 0], ["Si", "12d", 0.25, 0, 0.5], ["Si", "16f", 0.1683, 0.1683, 0.1683]], "relaxed_in": "r²SCAN", "starting_structure": "a guess, made by putting other elements into a known structure and scaling its cell"}, "values": {"mean_charges_e": {"Rh": -1.43, "Si": 0.61}, "charges_of_unlike_sites_e": {"Si1": 0.54, "Si2": 0.67}, "mean_basin_volumes_Å3": {"Rh": 18.1, "Si": 13.0}}, "ground_state": {"method": "r²SCAN", "program": "our DFT code", "energy_above_hull_meV_per_atom": 110, "magnetic_order": "none"}, "notes_on_the_results": {"notes": ["The remaining notes are on the crystal's structure and ground state.", "The ground state's bands, in r²SCAN, touch or overlap only slightly, and that functional can close a real gap."]}, "run_times": {"this_property": ["Our DFT code, r²SCAN single point with Bader charges (20 atoms, 7×7×7 k-mesh): 58 s on 4 vCPUs (Intel Xeon)."]}}